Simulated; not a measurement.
{"formula": "IrO2F", "space_group": "Cc", "property": "magnetic ground state among collinear orders", "method": {"name": "r²SCAN", "program": "dft", "known_error": "On oxides and halides that come out as metals without a U in our tests, it told rightly whether a magnet has a net moment or is an antiferromagnet in 25 of 44, and gave moments to 32 of 38 that have no magnetic order. Its competing phases and elements may have used any of our builds. Put on one zero, their energies agreed within 0.13 meV per atom in nine of ten, but about one magnetic run in fifty ended in another state."}, "notes": ["The values leave out spin–orbit coupling."], "caution": "Some of these results are doubtful; see the notes after them.", "structure": {"cell": {"a": 8.329, "b": 4.998, "c": 5.238, "beta": 122.53}, "sites": [["Ir", "4a", 0, 0.2225, 0], ["O", "4a", 0.0599, 0.0965, 0.7184], ["O", "4a", 0.2394, 0.3669, 0.2475], ["F", "4a", 0.4192, 0.0779, 0.7555]], "relaxed_in": "r²SCAN", "starting_structure": "a guess, made by putting other elements into another crystal's structure, and relaxing or resizing it with learned potentials"}, "values": {"magnetic_order": "none", "kind_of_order_is_decided_in_this_method": true, "net_moment_μB_per_formula_unit": 0.0}, "ground_state": {"method": "r²SCAN", "program": "dft", "energy_above_hull_meV_per_atom": 54}, "notes_on_the_results": {"notes": ["No lower state came from starting with parallel or opposed spins.", "The ground state's bands, in r²SCAN, touch or overlap only slightly, and that functional can close a real gap.", "Spin–orbit coupling takes the ground state's density of states at the Fermi level from 0.14 to 0.28 per eV per atom."]}}